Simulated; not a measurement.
{"property": "how strain changes a point defect's energies", "host": "wurtzite BeO", "formula": "BeO", "defect": "F on a site of O paired with F on a site of O", "symbol": "F_O–F_O", "method": "Plane-wave PAW DFT, in a supercell of 224 sites with one k-point away from Γ, Gaussian smearing of 0.01 eV and no symmetry, at 0 K and without vibrations, dispersion or spin–orbit coupling. Each charge starts from its own lowest site, structure and spin, which a search of many sites, rebonded shapes and random moves had found in r²SCAN and HSE06, without strain and with an older build. HSE06 relaxed the atoms to 0.005 eV/Å without strain, and to 0.01 at each strain of the series. DD-r²SCAN and r²SCAN each moved the atoms again, without strain. Each method has its own lattice and elastic constants, and its cutoff's middle is 510 eV in HSE06, 570 eV in DD-r²SCAN and 570 eV in r²SCAN. DD-r²SCAN is a dielectric-dependent global hybrid on r²SCAN, whose 33.8% of exact exchange is the inverse of r²SCAN's optical permittivity. G₀W₀ gives only the slope of the host's gap, on r²SCAN's orbitals and lattice and among 6×6×4 k-points. Each relaxed cell was searched for lower electronic states. A strained one starts from the unstrained structure and magnetic order, so another form may come lower under strain. Dipoles come from the stress less the perfect supercell's, averaged over the defect's own symmetry. Charged formation energies have Kumagai and Oba's correction, with r²SCAN's static permittivity and its slope in the strain. Their dipoles take the band edge's own slope, in place of the program's estimated offset.", "known_error": "Against measurements, and as a share of their mean size, HSE06 missed the volumes of 12 dopants in Si, Ge, GaAs and diamond by 20% on average, the pressure shifts of 16 levels in Si, Ge, GaAs and InP by 19%, and the traceless dipoles of 6 defects in Si and diamond by 26%, with every clear sign right. Most of those levels' shifts are largely the band's own. No other host was checked, and so no oxide or nitride.", "definitions": "Strain and stress are positive in tension. The conventional cell's a lies along x and its b in the plane of x and y, and tensors are listed as xx, yy, zz, yz, xz and xy. The elastic dipole is minus the formation energy's slope in the strain, with the atoms' chemical potentials fixed. The relaxation volume is that energy's slope in the pressure, where 1 Å³ is 6.24 meV/GPa. It's the crystal's change of volume at a fixed number of sites. An atom's listed neighbours are only its nearest, and may leave out bonds that are over about a tenth longer. A charged defect's values depend on where its electrons go, and have the Fermi level tied to the valence band's top unless they name the conduction band. Where a strain splits either edge, dipoles and slopes take its mean, while the series takes the highest valence state and the lowest conduction one. Under biaxial strain the crystal is a film on the named plane with a free face, and under uniaxial stress a bar along the named direction with free sides, both by linear elasticity. Slopes are for the printed orientation under each equivalent plane or direction. The series takes at each sign the one that lowers the energy most, as if the defect could turn. Each charge is oriented and turned by itself, so the difference of two charges' printed slopes needn't be a level's. The values hold only for the printed form and its copies under the host's symmetry. Any form on an unlike site or along an unlike bond (basal instead of along c, or the reverse) wasn't strained, though it can lie close in energy and have slopes of the other sign.", "notes": ["At the charge +2: In the search this pair lay above its separated parts at every Fermi level, so it isn't bound, and would last only while they can't move.", "By the search it can also take the charge -4 and -3, at which it wasn't strained.", "In HSE06 a first series tipped the charge -2 into a form that is 0.08 eV lower even without strain, and all its values are for that form."], "host_crystal": {"space_group": "P6_3mc", "a_b_c_Å": {"HSE06": [2.684, 2.684, 4.357], "DD-r²SCAN": [2.669, 2.669, 4.333], "r²SCAN": [2.691, 2.691, 4.371]}, "volume_per_atom_Å3": {"HSE06": 6.8, "DD-r²SCAN": 6.68, "r²SCAN": 6.85}, "bulk_modulus_GPa": {"HSE06": 228, "DD-r²SCAN": 240, "r²SCAN": 225}, "elastic_constants_in_HSE06_GPa": {"C11": 464, "C12": 128, "C13": 91, "C33": 503, "C44": 150, "C66": 168}, "band_gap_eV": {"HSE06": 9.65, "DD-r²SCAN": 12.01, "r²SCAN": 8.56}, "gap_under_pressure_meV_per_GPa": {"HSE06": 50.0, "DD-r²SCAN": 50.8, "r²SCAN": 49.3, "G₀W₀": 54.0}, "dipole_to_add_per_unit_charge_for_the_conduction_band_in_HSE06_eV": [12.8, 12.8, 8.6, 0.0, 0.0, 0.0]}, "states": [{"charge": 2, "net_spin_μB": 0, "structure_in_HSE06": {"point_group_within_0.1_Å": "m", "in_words": "One F has 1 Be at 1.67 Å and 3 Be at 1.83 to 1.95 Å, and lies on a site of O, which in the perfect crystal has 4 neighbours at a mean 1.64 Å. One F has 1 Be at 1.67 Å and 3 Be at 1.83 to 1.94 Å, and lies on a site of O, which in the perfect crystal has 4 neighbours at a mean 1.64 Å.", "nearest_atoms_Å": ["F 0.65 -1.12 0.00", "F -0.65 1.12 0.00", "Be -0.76 -0.44 0.59", "Be 2.17 -0.30 0.57", "Be 0.83 2.03 0.57", "Be 0.68 -2.90 0.58", "Be -2.17 2.04 0.58", "Be 0.69 -1.16 -1.95", "Be -0.66 1.18 -1.94"]}, "Bader_charges_and_volumes_in_HSE06": "F -0.94 e and 11.0 Å³; F -0.94 e and 11.0 Å³; the perfect host's Be +1.75 e and 1.4 Å³; the perfect host's O -1.75 e and 12.2 Å³", "elastic_dipole_eV": {"HSE06": [3.6, 3.4, 15.9, 0.1, 0.1, 0.2], "DD-r²SCAN": [3.3, 3.1, 15.6, 0.1, 0.1, 0.2], "r²SCAN": [3.2, 3.0, 16.0, 0.1, 0.1, 0.2]}, "relaxation_volume_Å3": {"HSE06": 5.4, "DD-r²SCAN": 4.9, "r²SCAN": 5.3}, "relaxation_volume_with_the_Fermi_level_at_the_conduction_band_Å3": {"HSE06": 21.4, "DD-r²SCAN": 21.2, "r²SCAN": 21.1}, "slopes_of_the_formation_energy": {"meV_per_%_of_biaxial_strain": {"(0 0 1)": {"HSE06": -13, "DD-r²SCAN": -8, "r²SCAN": -7}}, "meV_per_%_of_strain_under_uniaxial_stress": {"[1 0 0], [1 1 0]": {"HSE06": -6, "DD-r²SCAN": -4, "r²SCAN": -4}, "[0 1 0]": {"HSE06": -2, "DD-r²SCAN": 0, "r²SCAN": 0}}}}, {"charge": 0, "net_spin_μB": 0, "structure_in_HSE06": {"point_group_within_0.1_Å": "1", "in_words": "One F lies between the sites, with 2 Be at 1.53 to 1.64 Å. One F has 2 Be at 1.55 to 1.63 Å, and lies 0.50 Å from a site of O, which in the perfect crystal has 4 neighbours at a mean 1.64 Å. One Be has 1 F at 1.53 Å and 2 O at 1.63 to 1.67 Å, and lies 0.55 Å from a site of Be, which in the perfect crystal has 4 neighbours at a mean 1.64 Å. A site of O, which in the perfect crystal has 4 neighbours at a mean 1.64 Å, is empty, with 1 Be at 1.35 Å and 3 Be at 1.58 to 1.78 Å from its middle.", "nearest_atoms_Å": ["F -0.59 0.24 0.09", "Be 0.46 -0.81 0.43", "F 0.86 1.64 -0.35", "Be 2.12 2.16 0.38", "Be -0.69 -1.17 -1.74", "O 1.96 -1.09 -0.15", "Be -2.14 -0.14 0.41", "Be 0.65 1.29 -1.94", "Be -0.68 -2.65 0.31", "O 0.62 -0.37 2.04"]}, "Bader_charges_and_volumes_in_HSE06": "F -1.00 e and 9.4 Å³; F -0.93 e and 10.0 Å³; Be +1.65 e and 1.8 Å³", "elastic_dipole_eV": {"HSE06": [15.0, 17.4, 4.4, -1.7, -2.2, -2.9], "DD-r²SCAN": [15.8, 17.7, 4.3, -1.7, -2.4, -2.9], "r²SCAN": [14.9, 17.4, 4.2, -1.6, -2.2, -3.0]}, "relaxation_volume_Å3": {"HSE06": 8.6, "DD-r²SCAN": 8.4, "r²SCAN": 8.7}, "slopes_of_the_formation_energy": {"meV_per_%_of_biaxial_strain": {"(0 0 1)": {"HSE06": -308, "DD-r²SCAN": -319, "r²SCAN": -308}}, "meV_per_%_of_strain_under_uniaxial_stress": {"[1 0 0]": {"HSE06": -100, "DD-r²SCAN": -108, "r²SCAN": -101}, "[1 1 0]": {"HSE06": -91, "DD-r²SCAN": -95, "r²SCAN": -91}, "[0 1 0]": {"HSE06": -155, "DD-r²SCAN": -158, "r²SCAN": -156}}}}, {"charge": -2, "net_spin_μB": 0, "structure_in_HSE06": {"point_group_within_0.1_Å": "1", "in_words": "One F lies between the sites, with 2 Be at 1.55 to 1.62 Å. One F lies between the sites, with 2 Be at 1.52 to 1.54 Å. One Be has 1 F at 1.54 Å, 2 O at 1.60 to 1.65 Å and 2 Be at 1.99 to 2.08 Å, and lies 0.66 Å from a site of Be, which in the perfect crystal has 4 neighbours at a mean 1.64 Å. A site of O, which in the perfect crystal has 4 neighbours at a mean 1.64 Å, is empty, with 1 Be at 1.04 Å, 1 Be at 1.42 Å and 2 Be at 1.63 to 1.76 Å from its middle. A site of O, which in the perfect crystal has 4 neighbours at a mean 1.64 Å, is empty, with 4 Be at 1.68 to 1.96 Å from its middle. The host's other largest moves are Be by 0.67 Å, O by 0.52 Å, O by 0.37 Å and O by 0.32 Å.", "nearest_atoms_Å": ["Be -0.76 -0.65 0.37", "F 0.49 1.01 -0.29", "F 0.48 -0.36 1.23", "Be 0.16 -0.11 -1.42", "Be -1.95 0.34 -1.38", "Be 1.99 -0.58 1.14", "Be 0.54 2.07 0.84", "O -0.84 -2.24 0.55", "Be -0.77 -0.22 -3.37", "O -2.07 0.36 0.41", "Be -0.71 -2.02 -1.07", "O 0.57 2.39 -1.99", "O -0.86 -0.43 2.98"]}, "elastic_dipole_eV": {"HSE06": [16.1, 36.0, 24.4, -10.9, 0.6, -1.0], "DD-r²SCAN": [16.6, 37.3, 25.5, -11.5, 0.5, -1.1], "r²SCAN": [15.8, 35.7, 23.8, -10.9, 0.5, -0.9]}, "relaxation_volume_Å3": {"HSE06": 18.0, "DD-r²SCAN": 17.7, "r²SCAN": 17.9}, "relaxation_volume_with_the_Fermi_level_at_the_conduction_band_Å3": {"HSE06": 1.9, "DD-r²SCAN": 1.4, "r²SCAN": 2.1}, "slopes_of_the_formation_energy": {"meV_per_%_of_biaxial_strain": {"(0 0 1)": {"HSE06": -433, "DD-r²SCAN": -450, "r²SCAN": -433}}, "meV_per_%_of_strain_under_uniaxial_stress": {"[1 0 0]": {"HSE06": -39, "DD-r²SCAN": -40, "r²SCAN": -40}, "[1 1 0]": {"HSE06": -213, "DD-r²SCAN": -222, "r²SCAN": -216}, "[0 1 0]": {"HSE06": -236, "DD-r²SCAN": -246, "r²SCAN": -235}}}}], "levels": [{"transition": "(+2/0)", "above_the_valence_band_eV": {"HSE06": 6.75, "DD-r²SCAN": 8.11, "r²SCAN": 5.99}, "growth_of_its_distance_from_the_valence_band_meV_per_GPa": {"HSE06": 10, "DD-r²SCAN": 11, "r²SCAN": 11}, "growth_of_its_distance_from_the_conduction_band_meV_per_GPa": {"HSE06": 40, "DD-r²SCAN": 40, "r²SCAN": 39}}, {"transition": "(0/-2)", "above_the_valence_band_eV": {"HSE06": 8.24, "DD-r²SCAN": 9.63, "r²SCAN": 7.44}, "growth_of_its_distance_from_the_valence_band_meV_per_GPa": {"HSE06": 29, "DD-r²SCAN": 29, "r²SCAN": 29}, "growth_of_its_distance_from_the_conduction_band_meV_per_GPa": {"HSE06": 21, "DD-r²SCAN": 22, "r²SCAN": 20}}], "agreement_of_the_methods": "Each of the defect's volumes and slopes has 3 methods. Of the 18 that aren't close to zero, they agree on every sign, and their range is a median 4% of the largest size. They agree on the order of the charges' volumes.", "series_in_HSE06": {"hydrostatic_pressure": {"volume_change_%": [-1.5, 0.0, 1.5], "pressure_GPa": [3.52, 0.0, -3.31], "band_gap_eV": [9.822, 9.65, 9.482], "charge_+2": {"change_in_formation_energy_meV": [114, 0, -120], "the_same_at_the_conduction_band_meV": [458, 0, -455], "mean_distance_from_F_to_its_2_nearest_Be_Å": [1.739, 1.747, 1.753]}, "charge_0": {"change_in_formation_energy_meV": [183, 0, -185], "mean_distance_from_F_to_its_2_nearest_Be_Å": [1.581, 1.586, 1.591]}, "charge_-2": {"change_in_formation_energy_meV": [382, 0, -380], "mean_distance_from_F_to_its_2_nearest_Be_Å": [1.553, 1.559, 1.566]}, "(+2/0)_above_the_valence_band_eV": [6.78, 6.746, 6.713], "(0/-2)_above_the_valence_band_eV": [8.338, 8.239, 8.141]}, "biaxial_strain_on_(0 0 1)": {"strain_%": [-2.0, -1.0, 0.0, 1.0, 2.0], "stress_GPa": [-12.24, -5.85, 0.0, 5.35, 10.21], "volume_change_per_unit_strain": 1.64, "band_gap_eV": [9.956, 9.838, 9.65, 9.426, 9.205], "rise_of_the_valence_top_beyond_its_mean_slope_meV": [127, 33, 0, -5, -15], "charge_+2": {"change_in_formation_energy_meV": [256, 72, 0, -29, -84], "the_same_at_the_conduction_band_meV": [868, 449, 0, -477, -974], "mean_distance_from_F_to_its_2_nearest_Be_Å": [1.706, 1.726, 1.747, 1.769, 1.793]}, "charge_0": {"change_in_formation_energy_meV": [616, 308, 0, -306, -609], "mean_distance_from_F_to_its_2_nearest_Be_Å": [1.565, 1.575, 1.586, 1.595, 1.603]}, "charge_-2": {"change_in_formation_energy_meV": [536, 348, 0, -437, -890], "mean_distance_from_F_to_its_2_nearest_Be_Å": [1.552, 1.555, 1.559, 1.564, 1.57]}, "(+2/0)_above_the_valence_band_eV": [6.926, 6.864, 6.746, 6.607, 6.483], "(0/-2)_above_the_valence_band_eV": [8.198, 8.259, 8.239, 8.173, 8.098]}, "uniaxial_stress_along_[1 0 0]_unless_another_is_named": {"strain_%": [-1.0, 0.0, 1.0], "stress_GPa": [-4.33, 0.0, 4.08], "volume_change_per_unit_strain": 0.62, "band_gap_eV": [9.714, 9.65, 9.565], "rise_of_the_valence_top_beyond_its_mean_slope_meV": [18, 0, -1], "charge_+2": {"direction": ["[0 1 0]", null, "[1 0 0]"], "change_in_formation_energy_meV": [36, 0, -12], "the_same_at_the_conduction_band_meV": [164, 0, -182], "mean_distance_from_F_to_its_2_nearest_Be_Å": [1.747, 1.747, 1.76]}, "charge_0": {"direction": ["[1 1 0]", null, "[0 1 0]"], "change_in_formation_energy_meV": [90, 0, -165], "mean_distance_from_F_to_its_2_nearest_Be_Å": [1.582, 1.586, 1.59]}, "charge_-2": {"direction": ["[1 0 0]", null, "[0 1 0]"], "change_in_formation_energy_meV": [-3, 0, -237], "mean_distance_from_F_to_its_2_nearest_Be_Å": [1.557, 1.559, 1.559]}, "(+2/0)_above_the_valence_band_eV": [6.773, 6.746, 6.669], "(0/-2)_above_the_valence_band_eV": [8.192, 8.239, 8.202]}}, "run_times": ["HSE06 relaxation and search for lower states of the perfect supercell, in the DFT code (224 atoms): 24 s on one H200.", "HSE06 relaxation and search for lower states, in the DFT code, 4 runs (224 atoms): 24 to 27 s each on one H100.", "HSE06 relaxations and searches for lower states under strain of the perfect supercell, in the DFT code, 5 runs (224 atoms): 33 to 66 s each on one H200.", "HSE06 relaxations and searches for lower states under strain, in the DFT code, 4 runs (224 atoms): 136 to 165 s each on one H100.", "DD-r²SCAN relaxation and search for lower states of the perfect supercell, in the DFT code (224 atoms): 37 s on one H200.", "DD-r²SCAN relaxation and search for lower states, in the DFT code, 3 runs (224 atoms): 33 to 42 s each on one H100.", "r²SCAN relaxation and search for lower states of the perfect supercell, in the DFT code (224 atoms): 176 s on 8 vCPUs (AMD EPYC).", "r²SCAN relaxation and search for lower states, in the DFT code, 3 runs (224 atoms): 134 to 252 s each on 8 vCPUs (AMD EPYC 9755, Intel Xeon)."]}